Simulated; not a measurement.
{"reaction": "Si(CH3)3(OCH3) + cyclo[NHSiH2NHSiH2] → Si(CH3)3(NHSiH2NHSiH2OCH3)", "site": "cyclo[NHSiH2NHSiH2] stands for a silazane ring of two Si. The surface is silicon nitride.", "what": "Exchange, which opens the ring. It breaks Si–O and Si–N, and makes Si–N and Si–O.", "about": "In area-selective deposition, unwanted growth often starts at a few sites or flaws of the surface that should stay bare. This is one first reaction at such a site, of a precursor, a fragment of one, an inhibitor, a co-reactant or a by-product. The second reactant is a small molecule that stands for one site of a surface, and its other groups only cap the bonds that would go on into the solid. It's free in the gas, so it lacks the solid's stiffness, crowding and neighbouring sites, and a cap that bends round and binds can set a value or a trend. Each molecule is taken as a monomer, though some dimerise, as many of Al's do. The entropies and rates are those of two free molecules, so they don't give a chance of sticking to a surface. The reaction was listed by rule, so the same pair may react faster in another way, and its molecules may never have been made. A complex may be held by a cap, and needn't be the lowest. Formulas show which atoms were joined at the start, and no multiple bonds.", "method": {"program": "PySCF 2.15.1, in Gaussian basis sets with density fitting. Elements beyond Kr have scalar-relativistic core potentials, and lighter ones no relativity.", "search": "The learned potential OrbMol-v2 searched each molecule's shapes, conformers and spins. It sought the path from random guesses with the bonds half made, and by drawing the free molecules together, and followed each saddle down on both sides. Isomers of one complex are taken to interconvert freely.", "structures": "The lowest few forms of each molecule and the lowest path's saddles were relaxed in ωB97X-D3(BJ), in def2-TZVP with def2-SVP on C and H. So were that path's intermediates, and the reactants' complex and the deepest one where the potential binds them by over 34 kJ/mol, in one whole spin. That functional also gave the harmonic vibrations (by finite differences), the dipoles, the Mayer bond orders and the Hirshfeld charges, whose free atoms are spherical, spin-restricted Hartree–Fock ones.", "energies": "Single points on those structures in def2-TZVPD, with no counterpoise correction. ωB97M-V is the main method, and each molecule has the spin that is lowest in it. Open shells are unrestricted, and so is a singlet saddle, pair's complex or molecule with a partly filled d shell, where ωB97X-D3(BJ) finds that lower. Those states were tested for stability only in that functional, from which the others start. The d⁰ molecules of Cr, Ru and Os were tested too, unless a doubt says otherwise, but are taken as open shells only where all four functionals prefer that by 8 kJ/mol or more, since exact exchange favours it. Other singlet molecules are restricted and untested. r²SCAN has no exact exchange, and usually puts barriers too low. Spin–orbit coupling is left out, but for the levels of free O, OH and halogen atoms, which are from separate first-order PBE0 runs in our DFT code.", "thermal_terms": "Ideal gases at 1 bar, of rigid rotors with unscaled harmonic vibrations, each in one conformer. The entropy of modes under about 100 cm⁻¹ is damped by Grimme's formula. All the methods share these terms.", "rates": "Transition-state theory from the free reactants over each saddle, with Eckart's tunnelling. That is in series with their meeting, as hard spheres 5 Å across, and with the products' parting, by detailed balance with such a meeting (or for a single product, with its falling apart at kT/h). They're forward rates, in the limit of high pressure, with any complex in a steady state. An error of 10 kJ/mol changes one eightfold at 300 °C. The shared entropies' error can be tenfold too, and isn't in the spread."}, "known_errors": ["Against measurements on small molecules, ωB97M-V missed three of our five marks. Its reaction enthalpies are off by 7 kJ/mol on average (8%) in 27 cases with no transition metal, which passed, and by 20 (24%) in 14 with one, which missed. Its 16 rates of abstraction are off threefold on average, which passed. Its 12 other rates are off twentyfold, and their changes between like cases by 106%, which missed. The worst are its only two of transition metals: Ti(NMe2)4 with NH3 is ten million times too slow, for no known reason, and Fe(CO)4 with H2, which changes spin, 20,000 times too fast. Its 20 activation energies are off by 7 kJ/mol (42%), which missed. In that order CCSD(T), which lacks that Ti case, is off by 6%, 16%, elevenfold, eightfold and 21%. Four more cases have no calculated rate. Nearly all the rates are of silanes and germanes, and none is of Mo, W, Ru, Rh or Ir, nor of an exchange between centres, a silylation, an addition to an oxo or a transfer of O.", "In 47 random cases with a rate, most of them small, a separate search from other random starts gave one over ten times higher in 1 (2%), by 300,000 times, and over ten times lower in 2.", "DFT refines only the potential's lowest saddle for a stage, unless that fails. ", "No site's model was checked against a measurement on a surface. So a small difference between two sites may be chance."], "molecules": {"Si(CH3)3(OCH3)": {"spin": "singlet", "reacting_bonds": ["Si–O 1.66 Å, order 1.12"], "charges_e": ["Si +0.43"], "dipole_D": 1.14, "symmetry_number": 1}, "cyclo[NHSiH2NHSiH2]": {"spin": "singlet", "reacting_bonds": ["Si–N 1.73 Å, order 1.05"], "charges_e": ["Si +0.42"], "dipole_D": 0.0, "symmetry_number": 4}, "Si(CH3)3(NHSiH2NHSiH2OCH3)": {"spin": "singlet", "reacting_bonds": ["Si–N 1.74 Å, order 1.02", "Si–O 1.65 Å, order 1.11"], "charges_e": ["Si +0.43", "Si +0.42"], "dipole_D": 1.15, "symmetry_number": 1}}, "the_parted_bond_in_the_product": "Si–O 3.87 Å, order 0.00", "reaction_enthalpy_at_298_K_kJ_mol": {"ωB97M-V": -106.1, "PW6B95-D3(BJ)": -99.1, "PBE0-D3(BJ)": -107.2, "r²SCAN-D4": -106.5, "range": "8.1 kJ/mol, 8% of their mean size", "signs": "agree"}, "of_which_zero_point_kJ_mol": 6.7, "reaction_entropy_at_298_K_J_mol_K": -155.0, "ωB97M-V_reaction_free_energy_at_1_bar_kJ_mol": {"100 °C": -47.2, "200 °C": -30.1, "300 °C": -12.9, "400 °C": 4.3}, "paths": [{"whole_spin": "singlet", "tries": 240, "path": "The lowest found. A lower one may exist.", "stages": [{"saddle_between": "the reactants' complex and the product, by descents on the potential, whose saddle is like this one", "imaginary_mode_cm-1": "60i", "enthalpy_over_the_free_reactants_at_298_K_kJ_mol": {"ωB97M-V": 44.4, "PW6B95-D3(BJ)": 41.6, "PBE0-D3(BJ)": 40.3, "r²SCAN-D4": 44.5, "range": "4.2 kJ/mol, 10% of their mean size", "signs": "agree"}, "of_which_zero_point_kJ_mol": 16.0, "entropy_at_298_K_J_mol_K": -220.2, "parting": ["Si–O 1.92 Å, order 0.54", "Si–N 1.99 Å, order 0.63"], "forming": ["Si–N 1.98 Å, order 0.68", "Si–O 1.78 Å, order 0.72"], "charge_on_the_first_reactants_atoms_e": 0.07, "structure_Å": "C 0.00 0.00 0.00; H -0.55 0.74 0.59; H -0.63 -0.88 -0.19; H 0.31 0.45 -0.96; O 1.16 -0.44 0.72; Si 2.69 0.63 1.19; C 3.94 0.75 -0.21; H 4.01 1.79 -0.58; H 4.94 0.41 0.09; H 3.63 0.12 -1.07; C 1.66 2.21 0.85; H 0.82 2.35 1.56; H 2.35 3.06 1.02; H 1.27 2.32 -0.17; C 3.27 1.14 2.92; H 4.26 0.72 3.17; H 3.32 2.23 3.04; H 2.56 0.76 3.67; N 3.14 -1.24 1.66; H 3.35 -1.27 2.65; Si 3.98 -2.49 0.76; H 4.84 -2.05 -0.37; H 4.84 -3.28 1.69; N 2.48 -3.17 0.32; H 2.21 -3.88 -0.33; Si 1.41 -2.13 1.22; H 0.10 -2.57 0.60; H 1.11 -2.36 2.66"}]}], "rates": {"°C": [100, 200, 300, 400], "log10_rate_constant_cm3_per_molecule_and_s": {"ωB97M-V": [-24.1, -22.6, -21.6, -20.9], "PW6B95-D3(BJ)": [-23.7, -22.3, -21.4, -20.7], "PBE0-D3(BJ)": [-23.6, -22.2, -21.2, -20.6], "r²SCAN-D4": [-24.1, -22.6, -21.6, -20.9], "range": [0.5, 0.4, 0.4, 0.3]}, "ωB97M-V_log10_chance_per_collision": [-14.6, -13.2, -12.2, -11.5], "ωB97M-V_limited_at_300_°C_by": "a saddle", "ωB97M-V_tunnelling_factor_at_the_highest_saddle": [1.0, 1.0, 1.0, 1.0]}, "doubts": ["Some of these results are doubtful; see the notes after them."], "notes_on_the_results": {"doubts": ["cyclo[NHSiH2NHSiH2] has an imaginary mode, of 164i cm⁻¹, which is counted as real. A lower structure may lie near."]}, "run_times": ["search over shapes, conformers and spins, with the learned potential OrbMol-v2, 2 runs (10 to 18 atoms): 28 to 51 s each on 4 vCPUs (AMD EPYC).", "ωB97X-D3(BJ) relaxations and vibrations, and single points in four functionals, in PySCF, 2 runs (10 to 18 atoms): 187 to 464 s each on 8 vCPUs (AMD EPYC).", "search over shapes, conformers and spins, with the learned potential OrbMol-v2 (28 atoms): 186 s on 16 vCPUs (AMD EPYC).", "ωB97X-D3(BJ) relaxations and vibrations, and single points in four functionals, in PySCF (28 atoms): 2,251 s on 16 vCPUs (AMD EPYC).", "search for a reaction's path, with the learned potential OrbMol-v2, 2 runs (28 atoms): 961 to 3,314 s each on 16 vCPUs (AMD EPYC, Intel Xeon).", "ωB97X-D3(BJ) saddle search and vibrations, and single points in four functionals, in PySCF (28 atoms): 5,382 s on 16 vCPUs (Intel Xeon)."]}